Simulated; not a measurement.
{"formula": "Ra2PtH6", "space_group": "Cmce", "property": "effective masses", "method": {"name": "r²SCAN without spin–orbit coupling or phonons, as the bare bands' conductivity masses, averaged over each edge's carriers at 300 K", "program": "The DFT code and BoltzTraP2 26.3.1", "known_error": "In our tests against HSE06 with spin–orbit coupling, r²SCAN's mean masses were 8% off for the electrons of 12 semiconductors and 13% off for the holes of nine, which were mostly too light."}, "notes": ["A carrier's mass is the harmonic mean over directions.", "The distance to the next band is the least at one k-point, among the states within 0.1 eV of the edge.", "Spin–orbit coupling on its heavy atoms can change the masses markedly.", "Coordinates of k are in the reciprocal axes of the conventional cell.", "The remaining notes are on the crystal's structure and ground state.", "Nearly all the compounds of Ra from which the hull is built are copies of like elements' compounds, so a missing competing phase is likelier than usual.", "The gap in r²SCAN is typically 20 to 30% too narrow, by our tests.", "With spin–orbit coupling a gap in r²SCAN is usually too narrow, so it needn't be nearer the real one than the gap without."], "values": {"electron_mass_mₑ": 0.47, "electron_masses_by_direction_mₑ": {"along c": 0.31, "along b": 0.52, "along a": 0.78}, "electron_density_of_states_mass_mₑ": 1.1, "effective_density_of_conduction_states_at_300_K_per_cm3": 2.7e+19, "conduction_bottom_at": "near k = (1, 0, 0.43)", "distance_to_the_next_conduction_band_eV": 0.0, "hole_mass_mₑ": 0.76, "hole_masses_by_direction_mₑ": {"along c": 0.5, "along b": 0.51, "along a": 30}, "hole_density_of_states_mass_mₑ": 9.3, "effective_density_of_valence_states_at_300_K_per_cm3": 7.1e+20, "valence_top_at": "near k = (0.01, 0.3, 0.21)", "distance_to_the_next_valence_band_eV": 0.0}, "structure": {"cell": {"a": 14.893, "b": 6.187, "c": 6.189}, "sites": [["Ra", "8d", 0.3599, 0, 0], ["Pt", "4a", 0, 0, 0], ["H", "8d", 0.111, 0, 0], ["H", "8e", 0.25, 0.25, 0.25], ["H", "8f", 0, 0.1894, 0.8104]], "relaxed_in": "r²SCAN", "starting_structure": "a guess, made by putting other elements into another crystal's structure, with its cell estimated from like compounds, by learned potentials and a fit to DFT's volumes"}, "ground_state": {"method": "r²SCAN", "program": "dft", "energy_above_hull_meV_per_atom": 0, "magnetic_order": "none"}, "run_times": {"this_property": ["r²SCAN single point with band energies, 6 runs (18 atoms, 36 k-points): from 10 s (bands at 42 k-points) to 39 s (bands at 320 k-points) on 16 vCPUs (Intel Xeon), summing to 3.1 min.", "r²SCAN single point with band energies (18 atoms, 36 k-points, bands at 1 k-point): 15 s on 4 vCPUs (Intel Xeon).", "BoltzTraP2, band interpolation and Boltzmann transport (18 atoms, 4 bands, 780 irreducible k-points): 17 s on 4 vCPUs (Intel Xeon).", "Together these used 51 vCPU-minutes."]}}